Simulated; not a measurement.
{"series": "The (11-20) films of MoP (WC type), with F on the upper face", "what_changes": "the thickness", "about": "These values are gathered from the members' own records, and the series may have further members that aren't given here. A pair of members is compared in the methods that have both. The methods disagree on it if two put it in opposite orders, each by more than any stated margin, and it's otherwise too close to tell if one is within that margin. Signs are counted likewise. A percentage is null where the mean size is within the margin. Agreement between methods doesn't show that they're right.", "quantities": [{"quantity": "the ballistic conductance per area along [0001], in 1/(fΩ m²)", "methods_and_checks": ["Plane-wave DFT in VASP, for perfect, free-standing cuts through the crystal, relaxed in r²SCAN, and scaled to each other method's lattice. The cover has one atom in each repeat of the bare film, or 5.6 per nm². It's perfectly ordered, so it changes the bands but scatters nothing. Its atoms lie 3.2 Å apart, in rows that are 5.6 Å apart and run at 0° to [0001] and 90° to [1-100]. PBEsol+SOC has spin–orbit coupling. Sizes are nominal. The ballistic conductance counts the open channels at 300 K, and isn't a resistivity. It hasn't been checked against measurements."], "members": [{"member": "0.65 nm, of Mo4FP4", "note": "In r²SCAN and RPBE the conductance changes by over half within 0.1 eV of the chemical potential, so a small error in the levels would move it much.", "r²SCAN": 0.69, "PBEsol": 0.746, "RPBE": 0.703, "PBEsol+SOC": 0.735}, {"member": "1.13 nm, of Mo7FP7", "note": "It has moments in r²SCAN, unlike the bulk in these runs. r²SCAN tends to overestimate a metal's moments, so they may be too large or spurious. The methods differ by over half on the largest moment, which is part of their spread. Of the bare film. In PBEsol and RPBE the conductance changes by over half within 0.1 eV of the chemical potential, so a small error in the levels would move it much.", "r²SCAN": 0.507, "PBEsol": 0.574, "RPBE": 0.549, "PBEsol+SOC": 0.569}], "agreement": {"margin": 0.02, "all methods": {"on_each_member's_sign": {"agree": 2, "disagree": 0}, "on_each_pair's_order": {"agree": 1, "disagree": 0}}, "PBEsol against r²SCAN": {"on_each_member's_sign": {"agree": 2, "disagree": 0}, "on_each_pair's_order": {"agree": 1, "disagree": 0}, "mean_difference": 0.0615, "mean_absolute_difference_as_percent_of_the_mean_size": 10.3, "mean_absolute_difference_in_changes_between_members_as_percent_of_their_mean_size": 6.0}, "RPBE against r²SCAN": {"on_each_member's_sign": {"agree": 2, "disagree": 0}, "on_each_pair's_order": {"agree": 1, "disagree": 0}, "mean_difference": 0.0275, "mean_absolute_difference_as_percent_of_the_mean_size": 4.6, "mean_absolute_difference_in_changes_between_members_as_percent_of_their_mean_size": 15.8}, "PBEsol+SOC against r²SCAN": {"on_each_member's_sign": {"agree": 2, "disagree": 0}, "on_each_pair's_order": {"agree": 1, "disagree": 0}, "mean_difference": 0.0535, "mean_absolute_difference_as_percent_of_the_mean_size": 8.9, "mean_absolute_difference_in_changes_between_members_as_percent_of_their_mean_size": 9.3}}}, {"quantity": "the ballistic conductance per area along [1-100], in 1/(fΩ m²)", "methods_and_checks": ["Plane-wave DFT in VASP, for perfect, free-standing cuts through the crystal, relaxed in r²SCAN, and scaled to each other method's lattice. The cover has one atom in each repeat of the bare film, or 5.6 per nm². It's perfectly ordered, so it changes the bands but scatters nothing. Its atoms lie 3.2 Å apart, in rows that are 5.6 Å apart and run at 0° to [0001] and 90° to [1-100]. PBEsol+SOC has spin–orbit coupling. Sizes are nominal. The ballistic conductance counts the open channels at 300 K, and isn't a resistivity. It hasn't been checked against measurements."], "members": [{"member": "0.65 nm, of Mo4FP4", "note": "In r²SCAN and RPBE the conductance changes by over half within 0.1 eV of the chemical potential, so a small error in the levels would move it much.", "r²SCAN": 0.139, "PBEsol": 0.17, "RPBE": 0.16, "PBEsol+SOC": 0.171}, {"member": "1.13 nm, of Mo7FP7", "note": "It has moments in r²SCAN, unlike the bulk in these runs. r²SCAN tends to overestimate a metal's moments, so they may be too large or spurious. The methods differ by over half on the largest moment, which is part of their spread. Of the bare film. In PBEsol and RPBE the conductance changes by over half within 0.1 eV of the chemical potential, so a small error in the levels would move it much.", "r²SCAN": 0.219, "PBEsol": 0.214, "RPBE": 0.207, "PBEsol+SOC": 0.213}], "agreement": {"margin": 0.02, "all methods": {"on_each_member's_sign": {"agree": 2, "disagree": 0}, "on_each_pair's_order": {"agree": 1, "disagree": 0}}, "PBEsol against r²SCAN": {"on_each_member's_sign": {"agree": 2, "disagree": 0}, "on_each_pair's_order": {"agree": 1, "disagree": 0}, "mean_difference": 0.013, "mean_absolute_difference_as_percent_of_the_mean_size": 10.1, "mean_absolute_difference_in_changes_between_members_as_percent_of_their_mean_size": 45.0}, "RPBE against r²SCAN": {"on_each_member's_sign": {"agree": 2, "disagree": 0}, "on_each_pair's_order": {"agree": 1, "disagree": 0}, "mean_difference": 0.0045, "mean_absolute_difference_as_percent_of_the_mean_size": 9.2, "mean_absolute_difference_in_changes_between_members_as_percent_of_their_mean_size": 41.3}, "PBEsol+SOC against r²SCAN": {"on_each_member's_sign": {"agree": 2, "disagree": 0}, "on_each_pair's_order": {"agree": 1, "disagree": 0}, "mean_difference": 0.013, "mean_absolute_difference_as_percent_of_the_mean_size": 10.6, "mean_absolute_difference_in_changes_between_members_as_percent_of_their_mean_size": 47.5}}}, {"quantity": "the adsorption energy over half a molecule, in eV", "methods_and_checks": ["Plane-wave DFT in VASP, for perfect, free-standing cuts through the crystal, relaxed in r²SCAN, and scaled to each other method's lattice. The cover has one atom in each repeat of the bare film, or 5.6 per nm². It's perfectly ordered, so it changes the bands but scatters nothing. Its atoms lie 3.2 Å apart, in rows that are 5.6 Å apart and run at 0° to [0001] and 90° to [1-100]. PBEsol+SOC has spin–orbit coupling. Sizes are nominal. The ballistic conductance counts the open channels at 300 K, and isn't a resistivity. It hasn't been checked against measurements."], "members": [{"member": "0.65 nm, of Mo4FP4", "note": "In r²SCAN and RPBE the conductance changes by over half within 0.1 eV of the chemical potential, so a small error in the levels would move it much.", "r²SCAN": -4.19, "PBEsol": -4.01, "RPBE": -3.8}, {"member": "1.13 nm, of Mo7FP7", "note": "It has moments in r²SCAN, unlike the bulk in these runs. r²SCAN tends to overestimate a metal's moments, so they may be too large or spurious. The methods differ by over half on the largest moment, which is part of their spread. Of the bare film. In PBEsol and RPBE the conductance changes by over half within 0.1 eV of the chemical potential, so a small error in the levels would move it much.", "r²SCAN": -4.21, "PBEsol": -4.07, "RPBE": -3.86}], "agreement": {"margin": 0.03, "all methods": {"on_each_member's_sign": {"agree": 2, "disagree": 0}, "on_each_pair's_order": {"agree": 0, "disagree": 0, "too_close_to_tell": 1}}, "PBEsol against r²SCAN": {"on_each_member's_sign": {"agree": 2, "disagree": 0}, "on_each_pair's_order": {"agree": 0, "disagree": 0, "too_close_to_tell": 1}, "mean_difference": 0.16, "mean_absolute_difference_as_percent_of_the_mean_size": 3.8, "mean_absolute_difference_in_changes_between_members_as_percent_of_their_mean_size": null}, "RPBE against r²SCAN": {"on_each_member's_sign": {"agree": 2, "disagree": 0}, "on_each_pair's_order": {"agree": 0, "disagree": 0, "too_close_to_tell": 1}, "mean_difference": 0.37, "mean_absolute_difference_as_percent_of_the_mean_size": 8.8, "mean_absolute_difference_in_changes_between_members_as_percent_of_their_mean_size": null}}}]}